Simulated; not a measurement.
{"film": "amorphous In–Ga–Zn oxide (In:Ga:Zn = 2:1:3)", "defect": "an added O₂ molecule", "series": "O₂ molecules in amorphous In–Ga–Zn oxide (In:Ga:Zn = 2:1:3), from site to site", "method": "Plane-wave PAW DFT in our DFT code, at the one k-point (¼, ¼, ¼) and at the film's own fixed lattice. r²SCAN found the structures, with the middle of a smooth cutoff at 330 eV in the searches and then at 540 eV. HSE06, DD-PBE0 and HISS are single points at those structures, at 510 eV. DD-PBE0 has 1/ε∞ = 0.26 of exact exchange, by the film's calculated ε∞, and HISS is a double range-separated hybrid. An even number of electrons was relaxed without spin, and then tested for a lower magnetic state in r²SCAN, but not in the hybrids. \"HSE06, relaxed\" is no single point, but has each structure converged again in HSE06. At each charge DFT relaxed starting structures about the site. Where a first round of those gave a form of the wanted sort, with an even number of electrons, a learned potential proposed more. The lowest form of that sort was taken, which needn't be the lowest in the cell. Where hops were searched, it then settled, step by step, into any lower minimum that it reaches with its charge kept, either over less than 0.2 eV or, if that minimum is no hop away, by a way no higher than its lowest hop. The film wasn't annealed about it. The two added O stay bonded: as a molecule at 0, a superoxide at −1 and a peroxide at −2. Unlike other even forms, the molecule was relaxed with spin, as a triplet, and has to keep at least 1.4 of its spin of 2 on its own atoms. Two separate added O may lie lower, and so may the charge −4, as two oxide ions. The first starts lay within about 3.5 Å of the chosen O, and were followed wherever they relaxed to. No dispersion correction was added, which would lower a molecule's energy in the film. Its turning and rattling are treated as harmonic vibrations, which is crude in a wide void. A hop moves the defect by over 1.5 Å, or changes which anions are bonded to each other. It keeps its charge all the way, and in r²SCAN has a barrier back of at least 0.15 eV. Ways on which the charge leaves for a band weren't aimed at, and don't count. A hop may only cross the void that it's in, and leaving that can take several times as much, so the lowest doesn't show how mobile it is. It starts beside its cell's widest void, so the barriers to leaving that are probably higher than those between narrower places. Only the triplet's moves to other voids were aimed at, and at most sites only to those in which the molecule has at least 1.6 of its spin. That shuts out narrow voids, and any where it shares its spin with the film's O. A way counts if it keeps 1.4 at every minimum, though it may have less at a saddle. Splitting, or bonding to the film's O as a singlet, may be easier. A hop's barrier is r²SCAN's highest saddle over the start, with no zero-point energy or correction for images. Where it has several, those within 0.1 eV of that one were tested too, and some lower ones, as where its prefactor is large. Its rate adds the waiting time over any of them that lengthens the wait by a quarter or more in some method. An untested one may still be the slowest. A rate is along that one way, and counts no time in any minimum but the start. A hop's end may fall further. A single hop may be undone, so these aren't the activation energies of diffusion. Climbing-image nudged elastic bands (NEBs) ran towards the likeliest neighbouring minima. A saddle was sought at each hump, and any that converged was relaxed down both sides, until saddles, or NEBs with no hump, joined the two ends, or a few rounds had run. The lowest hops found are given, with each sort of end in turn. Rates are from harmonic transition-state theory with quantum modes and no thermal expansion, times Skodje and Truhlar's tunnelling factor for a parabolic barrier. A prefactor is one saddle's rate divided by exp(−barrier/kT), so it includes the zero-point energy, which the barrier leaves out. Every method's rate has r²SCAN's prefactor, in which any other mode within 15 cm⁻¹ of zero counts as 15. The modes are the whole cell's, at the lower cutoff. Structures and charges are r²SCAN's. A way that was still unjoined after a few rounds of NEBs was dropped, unless those put it under every joined hop, in which case more were run. In, Ga and Zn count as bonded to O, F or N within 2.65, 2.35 and 2.5 Å, and to Cl within 0.35 more. Two anions are bonded within 2.1 Å, or 2.3 with Cl. A metal's count of O leaves out an added O₂. Its bond to O is broken or made if it passes that length by 0.15 Å on both sides.", "film's_making": "The film is modelled by 7 cubic, periodic and stoichiometric cells of 162 atoms, with no surface and no hydrogen of their own. A learned potential cooled each from a melt, at 10 K/ps from 1,900 to 700 K, at no pressure. 3 more of this film's cells were dropped for beginning to crystallise. r²SCAN relaxed the cells to zero pressure, though a cube keeps a shear stress of about 1 GPa, and aged them: it put a vacancy (neutral, and +2) or a proton at each O, or a hydride beside each metal atom, relaxed, undid that and relaxed again, and kept any form that was over 0.04 eV lower with no O–O or metal–metal bond. A wider search can still find lower ones. A sputtered or ALD film isn't made so, and its structure may differ.", "known_errors": "At 14 sites of seven such defects in two compositions, r²SCAN's search was repeated with about twice the starts and paths. Two, of F and Cl in an O's place, found lower starts and hadn't ended. Of the others' 14 lowest barriers, eight stayed within 0.05 eV, and six fell, by 3 to 23%, so a lower hop is often missed. Converged again in cells four times as large, in r²SCAN at the lower cutoff, 13 barriers moved by 0.06 eV (root mean square; 4% of their mean), and one of them by about 20%. Another, which moves 26 atoms, didn't converge there. At the same structures, 94 r²SCAN barriers, none of them O₂'s, differed in VASP by 0.05 eV (root mean square; 4% of their mean), and the oxide ion's by 9%. Against the RPA at the same structures, 131 barriers of F, Cl, N₂ and the oxide ion differed by 8% in r²SCAN, 4% in HSE06, 5% in DD-PBE0 and 14% in HISS (root mean squares, over their mean of 1.3 eV). These defects' prefactors weren't tested, and nor was the harmonic approximation.", "lab_check": "We know of no measured barrier or rate that is surely this defect's, so these values are unchecked.", "cell": {"atoms": "In24 Ga12 Zn36 O90", "side_Å": 12.76, "film's_density_g/cm³": 6.06}, "site": "cell 7, site 149, an O that was chosen beside its cell's widest void", "charges": [{"charge": "0", "start": {"it_is": "a triplet O₂ molecule", "bonds": ["O–O at 1.208 Å"], "its_anions": [{"atom": "O", "its_metals_(and_how_many_O_each_has)": "none", "Bader_charge_e": -0.06, "spin": 0.92}, {"atom": "O", "its_metals_(and_how_many_O_each_has)": "none", "Bader_charge_e": -0.04, "spin": 0.95}]}, "other_charges'_lowest_forms,_with_electrons_at_the_conduction_edge": {"−1": {"away_Å": 0.5, "over_this_start,_with_that_move_but_no_barrier_eV": {"r²SCAN": 0.05, "HSE06": -0.17, "DD-PBE0": -0.52, "HISS": -0.69, "HSE06, relaxed": -0.2}}, "−2": {"away_Å": 1.7, "over_this_start,_with_that_move_but_no_barrier_eV": {"r²SCAN": -0.36, "HSE06": -0.74, "DD-PBE0": -1.44, "HISS": -1.73, "HSE06, relaxed": -0.82}}}, "search": "12 relaxations at neighbouring places, 6 NEBs and 5 saddles, some of which may be the same", "hops": "None with a converged saddle, and its charge and spin kept all the way, was found within about 3.5 eV, which doesn't show that there is none.", "notes": ["r²SCAN's search found a way at about 1.31 eV on which its charge or spin doesn't stay in place, and which isn't counted.", "In r²SCAN, HSE06, DD-PBE0, HISS and relaxed HSE06, another charge's lowest form lies under this one, so it may sooner change its charge in a film that has free electrons. Doing so in place may take more."]}], "note_on_the_runs": "A run of rough relaxations has up to four, with the time of all and the steps of the longest.", "run_times": ["rough r²SCAN relaxations of a search, in our DFT code, 3 runs (164 atoms): 965 to 1,520 s each on 8 vCPUs (AMD EPYC 9755, Intel Xeon).", "rough r²SCAN bands, with their saddles and descents, in our DFT code, 6 runs (164 atoms): 824 to 3,952 s each on 8 vCPUs (AMD EPYC, AMD EPYC 9755, Intel Xeon)."]}